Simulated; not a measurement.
{"material": "Fm-3m CdO(100) on Pca2₁ ZrO₂(100)", "family": "junctions of semiconductors and insulators", "design": {"substrate": "ZrO2 Pca2_1", "film": "CdO", "fit": 1}, "method": "One abrupt interface between two stoichiometric slabs in vacuum, at 0 K, with the film strained to the substrate. Indices are on the axes of each space group's standard setting. Each crystal was relaxed beforehand in r²SCAN+rVV10 in VASP. The learned potential PET-MAD ranked its faces and endings, and with D3 chose the arrangement, and but for magnetic metals and some other magnets set the film's thinning and inner displacements and each slab's far face, which DFT holds as they are. r²SCAN+rVV10 in our DFT code (PAW, 480 eV, dipole correction) relaxed up to 6 Å on each side of the interface, and the same atoms of each slab alone, for up to three pairs of endings. The values are those of the pair with the highest work of separation less the cost of its two cuts, which is the potential's less what the bare slabs gain in DFT. Band edges are those of the unstrained bulk crystals in HSE06, plus any spin–orbit shift from r²SCAN in VASP, lined up by the atoms' potentials in each slab's middle, and followed to the interface along any field there.", "check_against_measurements": {"summary": "The valence offsets were compared with published measurements on 103 pairs, whatever face was measured, and the conduction offsets on 40, many of them derived from measured gaps. They were 0.91 and 0.93 eV off (root mean square). Half of the valence offsets were within 0.38 eV, but 19 missed by over 1 eV, and the worst by 3.9 eV. Sorted afterwards, those with a face that is said to be made neutral by a partly filled plane, or with a warning of a field, did no better than predicting no change, and those with a gap of over 6 eV were about 1.2 eV off. The work and the dipole are unchecked. About a fifth of the library was added after this comparison: most of its magnets, ordered alloys and semimetals, every crystal of over 24 atoms, and those with Pr, Nd or a noble gas.", "properties": {"valence offset": {"bar": "missed, with a mean error in a change of 0.92 eV, against a bar of 0.35 and 1.76 for predicting no change", "least_change_taken_as_resolved": "0.95 eV"}, "conduction offset": {"bar": "missed, with a mean error in a change of 0.70 eV, against a bar of 0.35 and 1.42 for predicting no change", "least_change_taken_as_resolved": "0.95 eV"}}}, "known_limit": "Our DFT code often warns that a k-mesh, which is shifted off Γ, lacks the crystal's symmetry. For 107 bulk crystals with that warning, the HSE06 gaps were within 0.1 eV of VASP's. Its effect on the slabs is untested.", "warnings": ["Nothing tests how far the two crystals would react in time, or whether this interface could be grown. Other faces, endings or oxygen contents can give very different values."], "caution": "Some of these results are doubtful; see the notes after them.", "substrate": {"formula": "ZrO2", "space_group": "Pca2_1", "lattice_lengths_A": [5.272, 5.064, 5.085], "face": "(100)", "cells_in_the_ending": 1, "outer_planes_before_relaxing": "O, O at 0.5 Å, Zr at 1.1 Å, Zr at 1.4 Å (the cut goes through a plane of O₂, and leaves it partly filled, with O)", "on_the_relaxed_bare_face": "each element's outermost atom lies at a depth of 0.0 Å for O and 0.9 Å for Zr", "hse06_gap_eV": 5.5, "r2scan_rvv10_gap_without_spin_orbit_coupling_eV": 4.39, "spin_orbit_coupling_included": true, "bare_ionisation_energy_eV": 8.52, "bare_electron_affinity_eV": 3.02}, "film": {"formula": "CdO", "space_group": "Fm-3m", "lattice_lengths_A": [4.706, 4.706, 4.706], "face": "(100)", "cells_in_the_ending": 1, "outer_planes_before_relaxing": "CdO, CdO at 2.4 Å", "on_the_relaxed_bare_face": "each element's outermost atom lies at a depth of 0.0 Å for O and 0.0 Å for Cd", "note": "The lattice lengths are the unstrained crystal's, and the bare levels the strained film's.", "hse06_gap_eV": 0.88, "r2scan_rvv10_gap_without_spin_orbit_coupling_eV": 0.06, "spin_orbit_coupling_included": true, "bare_ionisation_energy_eV": 5.71, "bare_electron_affinity_eV": 4.83}, "fit": "5 cells of CdO(100) on 2 of ZrO₂(100), with [01-3] along [011], in 51.5 Å² and 184 atoms; the film is strained by −3.3% and −3.7% in the plane and +4.2% along its normal", "values": {"valence_offset_eV": 0.92, "conduction_offset_eV": -3.7, "work_of_separation_J_per_m2": 1.31, "shortest_distance_across_A": 2.1, "interface_dipole_eV": -1.89, "alignment": "straddling (type I), with the lower conduction edge in CdO and the higher valence edge in CdO"}, "standard_errors": {}, "definitions": {"valence_offset_eV": "The film's valence edge less the substrate's.", "conduction_offset_eV": "The film's conduction edge less the substrate's.", "work_of_separation_J_per_m2": "The energy to part the interface into two relaxed slabs, with the film still strained.", "shortest_distance_across_A": "The shortest distance between an atom of the substrate and one of the film.", "interface_dipole_eV": "How far joining raises the film's levels against the substrate's, from where a common vacuum level puts them."}, "search": ["the learned potential PET-MAD, with D3's dispersion, relaxed 32 placings, and has a work of separation of 1.27 J/m² for this one", "ZrO₂ ends, before relaxing and in one cell of its face, in O, O at 0.5 Å, Zr at 1.1 Å, Zr at 1.4 Å (the cut goes through a plane of O₂, and leaves it partly filled, with O)", "CdO ends, before relaxing and in one cell of its face, in CdO, CdO at 2.4 Å"], "other_endings": [], "bonding": "shortest distance across 2.10 Å (O–Zr, the film's atom first); contacts within 1.17 times their covalent radii and 0.7 Å of both atoms' shortest: O–Zr 3.9 per nm² at 2.10–2.48 Å, Cd–O 7.8 per nm² at 2.23–2.39 Å", "structure": {"cell_A": [[5.064, 5.085, 0.0], [-5.064, 5.085, 0.0], [0.0, 0.0, 56.0]], "symbols": "O O Zr Zr O O O O Zr Zr O O O O Zr Zr O O O O Zr Zr O O O O Zr Zr O O O O Zr Zr O O O O Zr Zr O O O O Zr Zr O O O O Zr Zr O O O O Zr Zr O O O O Zr Zr O O O O Zr Zr O O O O Zr Zr O O O O Zr Zr O O Cd O Cd O Cd O Cd O Cd O Cd O Cd O Cd O Cd O Cd O Cd O Cd O Cd O Cd O Cd O Cd O Cd O Cd O Cd O Cd O Cd O Cd O Cd O Cd O Cd O Cd O Cd O Cd O Cd O Cd O Cd O Cd O Cd O Cd O Cd O Cd O Cd O Cd O Cd O Cd O Cd O Cd O Cd O Cd O Cd O Cd O Cd O Cd O Cd O Cd O", "substrate_atoms": 84, "positions_from_the_learned_potential_A": [[0.03, 8.92, 7.04], [-2.56, 6.23, 7.22], [1.22, 2.55, 7.99], [-1.23, 5.04, 8.14], [2.74, 3.48, 8.84], [0.1, 1.27, 9.1], [0.11, 3.8, 9.64], [-2.3, 5.95, 9.96], [-1.21, 7.63, 10.58], [-3.87, 5.06, 10.87], [2.21, 3.31, 11.47], [-0.18, 6.35, 11.88], [-0.18, 8.89, 12.21], [-2.89, 5.79, 12.68], [1.18, 2.55, 13.21], [-1.18, 5.09, 13.54], [2.89, 3.25, 14.07], [0.19, 1.27, 14.6], [0.19, 3.81, 14.79], [-2.17, 5.79, 15.31], [-1.18, 7.64, 15.85], [-3.88, 5.09, 16.17], [2.17, 3.25, 16.71], [-0.19, 6.36, 17.24], [-0.19, 8.9, 17.42], [-2.89, 5.79, 17.95], [1.18, 2.55, 18.48], [-1.18, 5.09, 18.81], [2.89, 3.25, 19.35], [0.17, 1.28, 19.85], [0.22, 3.8, 20.08], [-2.21, 5.79, 20.64], [-1.12, 7.62, 21.06], [-3.92, 5.09, 21.52], [2.36, 3.35, 22.1], [-0.17, 6.29, 22.41], [-0.2, 8.82, 22.62], [-3.02, 5.49, 23.48], [-0.12, 2.05, 24.34], [-1.22, 5.2, 24.07], [1.54, 3.1, 24.81], [4.33, 5.27, 24.89], [0.03, 3.84, 7.04], [2.51, 6.23, 7.22], [1.22, 7.64, 7.99], [3.83, 5.04, 8.14], [-2.32, 3.48, 8.84], [0.1, 6.35, 9.1], [0.11, 8.89, 9.64], [2.77, 5.95, 9.96], [-1.21, 2.54, 10.58], [1.19, 5.06, 10.87], [-2.86, 3.31, 11.47], [-0.18, 1.26, 11.88], [-0.18, 3.8, 12.21], [2.17, 5.79, 12.68], [1.18, 7.64, 13.21], [3.88, 5.09, 13.54], [-2.17, 3.25, 14.07], [0.19, 6.36, 14.6], [0.19, 8.9, 14.79], [2.89, 5.79, 15.31], [-1.18, 2.55, 15.85], [1.18, 5.09, 16.17], [-2.89, 3.25, 16.71], [-0.19, 1.27, 17.24], [-0.19, 3.81, 17.42], [2.17, 5.79, 17.95], [1.18, 7.64, 18.48], [3.88, 5.09, 18.81], [-2.17, 3.25, 19.35], [0.17, 6.35, 19.83], [0.22, 8.92, 20.03], [2.85, 5.79, 20.61], [-1.16, 2.55, 21.11], [1.2, 5.0, 21.5], [-2.94, 3.15, 21.94], [-0.17, 1.29, 22.42], [-0.34, 3.79, 22.78], [2.0, 5.64, 23.44], [1.26, 7.54, 23.65], [3.2, 3.91, 23.97], [-1.98, 3.0, 24.6], [-0.56, 7.31, 24.68], [3.0, 3.11, 48.96], [4.01, 5.15, 48.96], [4.01, 5.15, 46.55], [3.0, 3.12, 46.54], [3.0, 3.11, 44.12], [4.01, 5.15, 44.12], [4.01, 5.15, 41.67], [3.0, 3.11, 41.67], [3.0, 3.11, 39.22], [4.01, 5.15, 39.22], [4.01, 5.15, 36.77], [3.0, 3.11, 36.77], [3.0, 3.11, 34.32], [4.01, 5.15, 34.32], [4.01, 5.15, 31.87], [3.0, 3.11, 31.87], [2.99, 3.13, 29.49], [4.01, 5.19, 29.47], [4.01, 5.14, 27.1], [3.03, 3.06, 27.24], [-0.04, 2.1, 48.96], [0.97, 4.13, 48.96], [0.97, 4.13, 46.55], [-0.04, 2.1, 46.54], [-0.04, 2.1, 44.12], [0.97, 4.13, 44.12], [0.97, 4.13, 41.67], [-0.04, 2.1, 41.67], [-0.04, 2.1, 39.22], [0.97, 4.13, 39.22], [0.97, 4.13, 36.77], [-0.04, 2.1, 36.77], [-0.04, 2.1, 34.32], [0.97, 4.13, 34.32], [0.97, 4.13, 31.87], [-0.04, 2.1, 31.87], [-0.02, 2.1, 29.44], [0.91, 4.13, 29.37], [1.0, 4.12, 26.92], [-0.07, 2.13, 26.72], [-1.06, 5.15, 48.96], [-0.04, 7.18, 48.96], [-0.04, 7.18, 46.55], [-1.06, 5.15, 46.54], [-1.06, 5.15, 44.12], [-0.04, 7.18, 44.12], [-0.04, 7.18, 41.67], [-1.06, 5.15, 41.67], [-1.06, 5.15, 39.22], [-0.04, 7.18, 39.22], [-0.04, 7.18, 36.77], [-1.06, 5.15, 36.77], [-1.06, 5.15, 34.32], [-0.04, 7.18, 34.32], [-0.04, 7.18, 31.87], [-1.06, 5.15, 31.87], [-1.06, 5.15, 29.52], [-0.05, 7.15, 29.46], [-0.05, 7.21, 26.96], [-1.08, 5.11, 26.16], [-4.09, 4.13, 48.96], [-3.08, 6.16, 48.96], [-3.08, 6.17, 46.55], [-4.09, 4.13, 46.54], [-4.09, 4.13, 44.12], [-3.08, 6.17, 44.12], [-3.08, 6.17, 41.67], [-4.09, 4.13, 41.67], [-4.09, 4.13, 39.22], [-3.08, 6.17, 39.22], [-3.08, 6.17, 36.77], [-4.09, 4.13, 36.77], [-4.09, 4.13, 34.32], [-3.08, 6.17, 34.32], [-3.08, 6.17, 31.87], [-4.09, 4.13, 31.87], [-4.09, 4.11, 29.45], [-3.07, 6.15, 29.41], [-3.07, 6.19, 26.96], [-4.02, 4.19, 27.16], [1.98, 6.16, 48.96], [-2.07, 3.11, 48.96], [-2.07, 3.11, 46.55], [1.98, 6.17, 46.54], [1.98, 6.17, 44.12], [-2.07, 3.11, 44.12], [-2.07, 3.11, 41.67], [1.98, 6.17, 41.67], [1.98, 6.17, 39.22], [-2.07, 3.11, 39.22], [-2.07, 3.11, 36.77], [1.98, 6.17, 36.77], [1.98, 6.17, 34.32], [-2.07, 3.11, 34.32], [-2.07, 3.11, 31.87], [1.98, 6.17, 31.87], [1.97, 6.17, 29.42], [-2.02, 3.13, 29.37], [-2.11, 3.1, 26.96], [1.89, 6.14, 27.09]], "relaxed_positions_A": [[0.03, 8.92, 7.04], [-2.56, 6.23, 7.22], [1.22, 2.55, 7.99], [-1.23, 5.04, 8.14], [2.74, 3.48, 8.84], [0.1, 1.27, 9.1], [0.11, 3.8, 9.64], [-2.3, 5.95, 9.96], [-1.21, 7.63, 10.58], [-3.87, 5.06, 10.87], [2.21, 3.31, 11.47], [-0.18, 6.35, 11.88], [-0.18, 8.89, 12.21], [-2.89, 5.79, 12.68], [1.18, 2.55, 13.21], [-1.18, 5.09, 13.54], [2.89, 3.25, 14.07], [0.19, 1.27, 14.6], [0.19, 3.81, 14.79], [-2.17, 5.79, 15.31], [-1.18, 7.64, 15.85], [-3.88, 5.09, 16.17], [2.17, 3.25, 16.71], [-0.19, 6.36, 17.24], [-0.19, 8.9, 17.42], [-2.89, 5.79, 17.95], [1.18, 2.55, 18.48], [-1.18, 5.09, 18.81], [2.89, 3.25, 19.35], [0.17, 1.28, 19.85], [0.22, 3.8, 20.09], [-2.21, 5.79, 20.64], [-1.11, 7.62, 21.06], [-3.92, 5.09, 21.51], [2.36, 3.34, 22.11], [-0.17, 6.3, 22.42], [-0.2, 8.82, 22.63], [-3.03, 5.5, 23.5], [-0.1, 2.06, 24.31], [-1.22, 5.21, 24.06], [1.55, 3.09, 24.83], [4.32, 5.3, 24.91], [0.03, 3.84, 7.04], [2.51, 6.23, 7.22], [1.22, 7.64, 7.99], [3.83, 5.04, 8.14], [-2.32, 3.48, 8.84], [0.1, 6.35, 9.1], [0.11, 8.89, 9.64], [2.77, 5.95, 9.96], [-1.21, 2.54, 10.58], [1.19, 5.06, 10.87], [-2.86, 3.31, 11.47], [-0.18, 1.26, 11.88], [-0.18, 3.8, 12.21], [2.17, 5.79, 12.68], [1.18, 7.64, 13.21], [3.88, 5.09, 13.54], [-2.17, 3.25, 14.07], [0.19, 6.36, 14.6], [0.19, 8.9, 14.79], [2.89, 5.79, 15.31], [-1.18, 2.55, 15.85], [1.18, 5.09, 16.17], [-2.89, 3.25, 16.71], [-0.19, 1.27, 17.24], [-0.19, 3.81, 17.42], [2.17, 5.79, 17.95], [1.18, 7.64, 18.48], [3.88, 5.09, 18.81], [-2.17, 3.25, 19.35], [0.18, 6.35, 19.83], [0.23, 8.92, 20.04], [2.85, 5.79, 20.62], [-1.17, 2.55, 21.1], [1.2, 5.0, 21.5], [-2.94, 3.16, 21.95], [-0.17, 1.29, 22.41], [-0.34, 3.79, 22.79], [1.99, 5.64, 23.45], [1.27, 7.55, 23.65], [3.2, 3.93, 23.97], [-1.97, 3.0, 24.61], [-0.55, 7.32, 24.69], [3.0, 3.12, 48.97], [4.01, 5.15, 48.96], [4.01, 5.15, 46.56], [3.0, 3.12, 46.54], [3.0, 3.12, 44.13], [4.01, 5.15, 44.13], [4.01, 5.15, 41.68], [3.0, 3.12, 41.68], [3.0, 3.12, 39.23], [4.01, 5.15, 39.23], [4.01, 5.15, 36.78], [3.0, 3.12, 36.78], [3.0, 3.12, 34.33], [4.01, 5.15, 34.33], [4.01, 5.15, 31.87], [3.0, 3.12, 31.87], [2.99, 3.13, 29.49], [4.02, 5.19, 29.49], [4.02, 5.15, 27.11], [3.03, 3.08, 27.26], [-0.04, 2.1, 48.97], [0.98, 4.13, 48.96], [0.97, 4.14, 46.56], [-0.04, 2.1, 46.54], [-0.04, 2.1, 44.13], [0.97, 4.14, 44.13], [0.97, 4.14, 41.68], [-0.04, 2.1, 41.68], [-0.04, 2.1, 39.23], [0.97, 4.14, 39.23], [0.97, 4.14, 36.78], [-0.04, 2.1, 36.78], [-0.04, 2.1, 34.33], [0.97, 4.14, 34.33], [0.97, 4.14, 31.87], [-0.04, 2.1, 31.87], [-0.02, 2.1, 29.42], [0.92, 4.14, 29.4], [1.0, 4.13, 26.91], [-0.05, 2.13, 26.79], [-1.05, 5.15, 48.97], [-0.04, 7.19, 48.96], [-0.04, 7.19, 46.56], [-1.05, 5.15, 46.54], [-1.05, 5.15, 44.13], [-0.04, 7.19, 44.13], [-0.04, 7.19, 41.68], [-1.05, 5.15, 41.68], [-1.05, 5.15, 39.23], [-0.04, 7.19, 39.23], [-0.04, 7.19, 36.78], [-1.05, 5.15, 36.78], [-1.05, 5.15, 34.33], [-0.04, 7.19, 34.33], [-0.04, 7.19, 31.87], [-1.05, 5.15, 31.87], [-1.06, 5.16, 29.52], [-0.05, 7.15, 29.48], [-0.05, 7.21, 26.95], [-1.08, 5.11, 26.16], [-4.09, 4.13, 48.97], [-3.08, 6.17, 48.96], [-3.08, 6.17, 46.56], [-4.09, 4.14, 46.54], [-4.09, 4.14, 44.13], [-3.08, 6.17, 44.13], [-3.08, 6.17, 41.68], [-4.09, 4.14, 41.68], [-4.09, 4.14, 39.23], [-3.08, 6.17, 39.23], [-3.08, 6.17, 36.78], [-4.09, 4.14, 36.78], [-4.09, 4.14, 34.33], [-3.08, 6.17, 34.33], [-3.08, 6.17, 31.87], [-4.09, 4.14, 31.87], [-4.08, 4.11, 29.45], [-3.06, 6.16, 29.43], [-3.05, 6.19, 26.97], [-4.01, 4.19, 27.17], [1.99, 6.17, 48.97], [-2.06, 3.12, 48.96], [-2.06, 3.12, 46.56], [1.99, 6.17, 46.54], [1.99, 6.17, 44.13], [-2.06, 3.12, 44.13], [-2.06, 3.12, 41.68], [1.99, 6.17, 41.68], [1.99, 6.17, 39.23], [-2.06, 3.12, 39.23], [-2.06, 3.12, 36.78], [1.99, 6.17, 36.78], [1.99, 6.17, 34.33], [-2.06, 3.12, 34.33], [-2.06, 3.12, 31.87], [1.99, 6.17, 31.87], [1.98, 6.17, 29.43], [-2.01, 3.14, 29.4], [-2.1, 3.11, 26.95], [1.9, 6.14, 27.11]], "largest_force_eV_per_A": 0.056}, "notes_on_the_results": {"warnings": ["ZrO₂'s bare levels, and so the dipole, are those of its partly filled plane, and may be far from a real surface's. So may the line-up, where the crystals hardly bond.", "r²SCAN all but closes CdO's gap, so its edges are less sure.", "The joined cell has rearranged, moving an atom of Zr in ZrO₂ by 1.5 Å, and another search could end elsewhere."]}, "run_times": ["structure search with the learned potential PET-MAD and D3 (184 atoms): 301 s on 16 vCPUs (Intel Xeon).", "r²SCAN+rVV10 potentials and edges of a bulk crystal in our DFT code, 2 runs (2 to 12 atoms): 6 to 8 s each on 16 vCPUs (AMD EPYC, Intel Xeon).", "HSE06 band edges of a bulk crystal in our DFT code, 2 runs (2 to 12 atoms): 5 to 8 s each on 16 vCPUs (AMD EPYC).", "r²SCAN+rVV10 relaxation of a slab in our DFT code, 3 runs (84 to 184 atoms): 57 to 1,306 s each on 16 vCPUs (AMD EPYC, Intel Xeon).", "r²SCAN+rVV10 single point of a slab in our DFT code, 3 runs (84 to 184 atoms): 36 to 371 s each on 16 vCPUs (AMD EPYC, Intel Xeon)."]}